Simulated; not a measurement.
{"material": "P6₃/mmc PtSn(10-11) on P4/nmm BaHI(001)", "family": "metals on semiconductors and insulators", "design": {"substrate": "BaHI", "film": "PtSn", "fit": 1}, "method": "One abrupt interface between two stoichiometric slabs in vacuum, at 0 K, with the film strained to the substrate. Each crystal was relaxed beforehand in r²SCAN+rVV10 in VASP. The learned potential PET-MAD ranked its faces and endings, and with D3 chose the arrangement, and but for a ferromagnet set the film's thinning and inner displacements and each slab's far face, which DFT holds as they are. r²SCAN+rVV10 in our DFT code (PAW, 480 eV, dipole correction) relaxed up to 6 Å on each side of the interface, and the same atoms of each slab alone, for up to three pairs of endings. The values are those of the pair with the highest work of separation less what its two cuts cost in the potential. Band edges are those of the unstrained bulk crystals in HSE06, plus any spin–orbit shift from r²SCAN in VASP, lined up by the atoms' potentials in each slab's middle, and followed to the interface along any field there.", "check_against_measurements": {"summary": "The barriers were compared with published measurements on 249 pairs, whatever face was measured and with a pair's two barriers related by its measured gap, and were 0.45 eV off for electrons and 0.53 for holes (root mean square), with the largest misses on wide gaps. Their differences between two substrates under one metal beat predicting none, though for electrons only narrowly without the gaps of over 5 eV, but those between two metals on one substrate didn't: they were 0.44 eV off against 0.38, though 70% of those measured at 0.2 eV or more had the right sign. The works were compared with those of 62 pairs, mostly from liquid drops on ceramics or glass and then raised by 28% (the median by which the solid metals' calculated surface energies exceed their liquids' measured surface tensions), and were 0.76 J/m² too high on average, most of all on nitrides, SiC and diamond, and their differences were worse than predicting none (1.04 against 0.54 J/m²). The dipole is unchecked. Where two metals' barriers were calculated to differ by 0.65 eV or more, the measured difference was typically a third of that, so a ranking of metals is the calculation's, and may not hold in real contacts. The 25 electron barriers that were calculated at 0.6 eV or less, with 1.5 eV or more for holes, were 0.5 eV too low on average. About a fifth of the library was added after this comparison: most of its magnets, ordered alloys and semimetals, every crystal of over 24 atoms, and those with Pr, Nd or a noble gas. Eleven electron barriers with those metals, seven of them Cr's, were then 0.77 eV off, or 0.43 without Cr on BN, which was 2.2 eV too low. Three more were stopped unfinished.", "properties": {"electron barrier": {"bar": "missed, with an error in a change of substrate of 0.63 eV, against a bar of 0.40 and 1.31 for predicting no change", "least_change_taken_as_resolved": "0.65 eV"}, "hole barrier": {"bar": "missed, with an error in a change of substrate of 0.80 eV, against a bar of 0.40 and 1.71 for predicting no change", "least_change_taken_as_resolved": "0.8 eV"}}, "failed": {"a barrier's change between two metals on one substrate": "an error of 0.44 eV, against a bar of 0.40 and 0.38 for predicting no change", "work of separation": "an error in a change of 1.04 J/m², against a bar of 0.45 and 0.54 for predicting no change"}}, "known_limit": "Against measurements of liquid metals on crystals with a gap, this method's works of separation did worse than predicting no change. They are those of ideal, clean faces, and can be many times the measured ones, above all on diamond, SiC and nitrides. Where a line on other endings gives only their values, their warnings weren't printed. Such an ending may have a field, charge in its bands, next to no gap or rearranged atoms, as about half of those in a test of junctions did.", "warnings": ["Nothing tests whether the two crystals would react, or whether this interface could be grown. Other faces, endings or oxygen contents can give very different values."], "substrate": {"formula": "BaHI", "space_group": "P4/nmm", "lattice_lengths_A": [4.715, 4.715, 7.7], "face": "(001)", "cells_in_the_ending": 1, "outer_planes_before_relaxing": "I, Ba at 1.3 Å, H₂ at 2.6 Å", "hse06_gap_eV": 3.49, "spin_orbit_coupling_included": true, "bare_ionisation_energy_eV": 6.22, "bare_electron_affinity_eV": 2.73}, "film": {"formula": "PtSn", "space_group": "P6_3/mmc", "lattice_lengths_A": [4.128, 4.128, 5.466], "face": "(10-11)", "cells_in_the_ending": 1, "outer_planes_before_relaxing": "Pt, PtSn at 1.4 Å, Sn at 1.7 Å, Pt at 3.0 Å", "bare_work_function_eV": 4.84}, "fit": "5 cells of PtSn(10-11) on 6 of BaHI(001), with [2-1-1-3] along [110], in 133.4 Å² and 188 atoms; the film is strained by +2.1% and −3.2% in the plane and +0.8% along its normal", "values": {"electron_barrier_eV": 1.68, "hole_barrier_eV": 1.81, "work_of_separation_J_per_m2": 0.56, "shortest_distance_across_A": 2.69, "interface_dipole_eV": 0.43}, "standard_errors": {}, "definitions": {"electron_barrier_eV": "The substrate's conduction edge less the Fermi level.", "hole_barrier_eV": "The Fermi level less the substrate's valence edge.", "work_of_separation_J_per_m2": "The energy to part the interface into two relaxed slabs, with the film still strained.", "shortest_distance_across_A": "The shortest distance between an atom of the substrate and one of the film.", "interface_dipole_eV": "How far joining raises the film's levels against the substrate's, from where a common vacuum level puts them."}, "search": ["the learned potential PET-MAD, with D3's dispersion, relaxed 32 placings of 2 pairs of endings, and has a work of separation of 0.62 J/m² for this one", "BaHI ends, before relaxing and in one cell of its face, in I, Ba at 1.3 Å, H₂ at 2.6 Å", "PtSn ends, before relaxing and in one cell of its face, in Pt, PtSn at 1.4 Å, Sn at 1.7 Å, Pt at 3.0 Å"], "other_endings": ["in the same DFT with PtSn ending in PtSn, Sn at 0.5 Å, Pt at 1.7 Å, PtSn at 3.1 Å, which ranks 0.29 J/m² behind: electron barrier 1.59 eV, hole barrier 1.90 eV, dipole +0.23 eV and work of separation 0.27 J/m²"], "bonding": "shortest distance across 2.69 Å (Pt–I, the film's atom first); contacts within 1.17 times their covalent radii and 0.7 Å of both atoms' shortest: Pt–I 3.0 per nm² at 2.69–2.71 Å, Pt–Ba 0.7 per nm² at 3.45 Å", "structure": {"cell_A": [[4.715, 4.715, 0.0], [-14.144, 14.144, 0.0], [0.0, 0.0, 46.08]], "symbols": "I Ba H H Ba I I Ba H H Ba I I Ba H H Ba I I Ba H H Ba I I Ba H H Ba I I Ba H H Ba I I Ba H H Ba I I Ba H H Ba I I Ba H H Ba I I Ba H H Ba I I Ba H H Ba I I Ba H H Ba I I Ba H H Ba I I Ba H H Ba I I Ba H H Ba I I Ba H H Ba I I Ba H H Ba I I Ba H H Ba I Sn Pt Sn Pt Sn Pt Sn Pt Sn Pt Sn Pt Sn Pt Sn Pt Sn Pt Sn Pt Sn Pt Sn Pt Sn Pt Sn Pt Sn Pt Sn Pt Sn Pt Sn Pt Sn Pt Sn Pt Sn Pt Sn Pt Sn Pt Sn Pt Sn Pt Sn Pt Sn Pt Sn Pt Sn Pt Sn Pt Sn Pt Sn Pt Sn Pt Sn Pt Sn Pt Sn Pt Sn Pt Sn Pt Sn Pt Sn Pt", "substrate_atoms": 108, "positions_from_the_learned_potential_A": [[-7.07, 9.43, 6.5], [-9.43, 11.79, 7.92], [-4.71, 14.14, 9.21], [-7.08, 11.78, 9.22], [-7.08, 9.43, 10.54], [-9.43, 11.79, 11.81], [-7.07, 9.43, 14.25], [-9.43, 11.79, 15.55], [-4.71, 14.14, 16.88], [-7.07, 11.79, 16.88], [-7.07, 9.43, 18.21], [-9.43, 11.79, 19.51], [-7.07, 9.43, 21.95], [-9.45, 11.77, 23.23], [-4.69, 14.12, 24.5], [-7.08, 11.77, 24.49], [-7.02, 9.5, 25.86], [-9.48, 11.65, 26.99], [-7.07, 14.14, 6.5], [-9.43, 16.5, 7.92], [-9.43, 14.14, 9.21], [-7.08, 16.5, 9.22], [-7.08, 14.15, 10.54], [-9.43, 16.5, 11.81], [-7.07, 14.14, 14.25], [-9.43, 16.5, 15.55], [-9.43, 14.14, 16.88], [-7.07, 16.5, 16.88], [-7.07, 14.14, 18.21], [-9.43, 16.5, 19.51], [-7.07, 14.14, 21.95], [-9.46, 16.51, 23.21], [-9.48, 14.15, 24.55], [-7.12, 16.49, 24.51], [-7.12, 14.1, 25.81], [-9.45, 16.42, 26.98], [-2.36, 4.71, 6.5], [-4.71, 7.07, 7.92], [0.0, 9.43, 9.21], [-2.36, 7.07, 9.22], [-2.36, 4.72, 10.54], [-4.71, 7.07, 11.81], [-2.36, 4.71, 14.25], [-4.71, 7.07, 15.55], [-0.0, 9.43, 16.88], [-2.36, 7.07, 16.88], [-2.36, 4.71, 18.21], [-4.71, 7.07, 19.51], [-2.36, 4.71, 21.95], [-4.7, 7.06, 23.22], [-0.02, 9.44, 24.59], [-2.4, 7.08, 24.57], [-2.35, 4.69, 26.0], [-4.75, 7.06, 27.02], [-2.36, 9.43, 6.5], [-4.71, 11.79, 7.92], [-4.71, 9.43, 9.21], [-2.36, 11.78, 9.22], [-2.36, 9.43, 10.54], [-4.71, 11.79, 11.81], [-2.36, 9.43, 14.25], [-4.71, 11.79, 15.55], [-4.71, 9.43, 16.88], [-2.36, 11.79, 16.88], [-2.36, 9.43, 18.21], [-4.71, 11.79, 19.51], [-2.36, 9.43, 21.95], [-4.7, 11.79, 23.2], [-4.69, 9.42, 24.54], [-7.02, 7.08, 24.58], [-2.41, 9.44, 25.93], [-4.69, 11.95, 26.88], [-11.79, 14.14, 6.5], [-0.0, 2.36, 7.92], [-9.43, 18.86, 9.21], [2.35, 2.35, 9.22], [-11.79, 14.15, 10.54], [-0.0, 2.36, 11.81], [-11.79, 14.14, 14.25], [-0.0, 2.36, 15.55], [0.0, 0.0, 16.88], [2.36, 2.36, 16.88], [-11.79, 14.14, 18.21], [-0.0, 2.36, 19.51], [-11.79, 14.14, 21.95], [0.01, 2.38, 23.25], [4.7, 4.71, 24.58], [-11.76, 16.51, 24.59], [-11.78, 14.04, 25.9], [0.22, 2.38, 26.88], [2.36, 4.71, 6.5], [-0.0, 7.07, 7.92], [0.0, 4.71, 9.21], [2.35, 7.07, 9.22], [2.35, 4.72, 10.54], [0.0, 7.07, 11.81], [2.36, 4.71, 14.25], [0.0, 7.07, 15.55], [-0.0, 4.71, 16.88], [2.36, 7.07, 16.88], [2.36, 4.71, 18.21], [0.0, 7.07, 19.51], [2.36, 4.71, 21.95], [-0.01, 7.07, 23.3], [0.04, 4.74, 24.61], [-2.35, 2.36, 24.62], [2.42, 4.84, 26.05], [-0.13, 7.13, 27.07], [1.17, 1.62, 39.58], [-10.46, 14.66, 39.28], [-10.0, 17.25, 39.18], [-12.6, 13.59, 37.94], [-10.47, 14.66, 36.6], [-9.86, 17.32, 36.37], [0.16, 1.11, 36.19], [-11.89, 16.31, 34.9], [-9.76, 17.35, 33.62], [0.25, 1.14, 33.42], [-11.42, 14.17, 33.19], [-9.33, 15.25, 31.9], [0.32, 1.2, 30.63], [-11.36, 14.21, 30.41], [-10.83, 16.87, 30.28], [-8.71, 17.91, 29.08], [-0.72, 5.39, 39.58], [1.8, 4.29, 39.28], [2.26, 6.88, 39.18], [-0.34, 3.22, 37.94], [1.79, 4.29, 36.6], [2.4, 6.95, 36.37], [-1.73, 4.89, 36.19], [0.37, 5.94, 34.9], [-2.22, 2.26, 33.63], [-1.66, 4.91, 33.4], [0.81, 3.8, 33.22], [2.93, 4.85, 31.96], [-1.63, 4.91, 30.59], [0.88, 3.86, 30.49], [1.45, 6.48, 30.22], [-1.22, 2.8, 29.11], [-2.6, 9.16, 39.58], [-0.09, 8.06, 39.28], [-4.34, 5.94, 39.18], [-2.23, 6.99, 37.94], [-0.09, 8.06, 36.6], [-4.2, 6.01, 36.37], [-3.61, 8.66, 36.19], [-1.52, 9.71, 34.9], [-4.12, 6.06, 33.62], [-3.55, 8.72, 33.42], [-1.11, 7.55, 33.25], [-3.71, 3.88, 31.99], [-3.49, 8.77, 30.61], [-1.05, 7.57, 30.53], [-5.12, 5.5, 30.32], [-3.06, 6.57, 29.08], [-4.49, 12.94, 39.58], [-6.69, 7.12, 39.28], [-6.22, 9.71, 39.18], [-4.12, 10.76, 37.94], [-6.7, 7.12, 36.6], [-6.09, 9.78, 36.37], [-5.5, 12.43, 36.19], [-8.12, 8.77, 34.9], [-6.02, 9.83, 33.59], [-5.43, 12.48, 33.43], [-2.97, 11.35, 33.2], [-5.56, 7.69, 31.94], [-5.28, 12.49, 30.64], [-2.83, 11.37, 30.44], [-7.0, 9.3, 30.12], [-4.91, 10.34, 29.05], [-11.09, 11.99, 39.58], [-8.57, 10.89, 39.28], [-8.11, 13.48, 39.18], [-6.0, 14.53, 37.94], [-8.58, 10.89, 36.6], [-7.98, 13.55, 36.37], [-7.39, 16.2, 36.19], [-10.0, 12.54, 34.9], [-7.91, 13.59, 33.58], [-7.3, 16.23, 33.4], [-9.54, 10.41, 33.2], [-7.42, 11.47, 31.9], [-7.19, 16.3, 30.61], [-9.43, 10.44, 30.47], [-8.9, 13.1, 30.15], [-6.78, 14.12, 29.12]], "relaxed_positions_A": [[-7.07, 9.43, 6.5], [-9.43, 11.79, 7.92], [-4.71, 14.14, 9.21], [-7.08, 11.78, 9.22], [-7.08, 9.43, 10.54], [-9.43, 11.79, 11.81], [-7.07, 9.43, 14.25], [-9.43, 11.79, 15.55], [-4.71, 14.14, 16.88], [-7.07, 11.79, 16.88], [-7.07, 9.43, 18.21], [-9.43, 11.79, 19.51], [-7.07, 9.43, 21.95], [-9.44, 11.77, 23.24], [-4.7, 14.11, 24.51], [-7.06, 11.78, 24.49], [-7.02, 9.49, 25.85], [-9.47, 11.7, 26.98], [-7.07, 14.14, 6.5], [-9.43, 16.5, 7.92], [-9.43, 14.14, 9.21], [-7.08, 16.5, 9.22], [-7.08, 14.15, 10.54], [-9.43, 16.5, 11.81], [-7.07, 14.14, 14.25], [-9.43, 16.5, 15.55], [-9.43, 14.14, 16.88], [-7.07, 16.5, 16.88], [-7.07, 14.14, 18.21], [-9.43, 16.5, 19.51], [-7.07, 14.14, 21.95], [-9.45, 16.5, 23.19], [-9.47, 14.18, 24.55], [-7.13, 16.48, 24.51], [-7.12, 14.12, 25.86], [-9.49, 16.47, 27.06], [-2.36, 4.71, 6.5], [-4.71, 7.07, 7.92], [0.0, 9.43, 9.21], [-2.36, 7.07, 9.22], [-2.36, 4.72, 10.54], [-4.71, 7.07, 11.81], [-2.36, 4.71, 14.25], [-4.71, 7.07, 15.55], [0.0, 9.43, 16.88], [-2.36, 7.07, 16.88], [-2.36, 4.71, 18.21], [-4.71, 7.07, 19.51], [-2.36, 4.71, 21.95], [-4.71, 7.05, 23.18], [-0.02, 9.43, 24.52], [-2.41, 7.05, 24.52], [-2.37, 4.69, 25.9], [-4.76, 7.01, 27.09], [-2.36, 9.43, 6.5], [-4.71, 11.79, 7.92], [-4.71, 9.43, 9.21], [-2.36, 11.78, 9.22], [-2.36, 9.43, 10.54], [-4.71, 11.79, 11.81], [-2.36, 9.43, 14.25], [-4.71, 11.79, 15.55], [-4.71, 9.43, 16.88], [-2.36, 11.79, 16.88], [-2.36, 9.43, 18.21], [-4.71, 11.79, 19.51], [-2.36, 9.43, 21.95], [-4.71, 11.8, 23.2], [-4.71, 9.4, 24.52], [-7.01, 7.08, 24.56], [-2.4, 9.39, 25.79], [-4.67, 11.89, 26.92], [-11.79, 14.14, 6.5], [-0.0, 2.36, 7.92], [-9.43, 18.86, 9.21], [2.35, 2.35, 9.22], [-11.79, 14.15, 10.54], [0.0, 2.36, 11.81], [-11.79, 14.14, 14.25], [0.0, 2.36, 15.55], [0.0, 0.0, 16.88], [2.36, 2.36, 16.88], [-11.79, 14.14, 18.21], [0.0, 2.36, 19.51], [-11.79, 14.14, 21.95], [0.01, 2.37, 23.22], [4.7, 4.7, 24.53], [-11.77, 16.51, 24.56], [-11.8, 14.06, 25.85], [0.13, 2.34, 26.9], [2.36, 4.71, 6.5], [-0.0, 7.07, 7.92], [0.0, 4.71, 9.21], [2.35, 7.07, 9.22], [2.35, 4.72, 10.54], [0.0, 7.07, 11.81], [2.36, 4.71, 14.25], [0.0, 7.07, 15.55], [0.0, 4.71, 16.88], [2.36, 7.07, 16.88], [2.36, 4.71, 18.21], [0.0, 7.07, 19.51], [2.36, 4.71, 21.95], [-0.01, 7.07, 23.25], [0.01, 4.72, 24.54], [-2.36, 2.36, 24.54], [2.37, 4.78, 25.88], [-0.12, 7.1, 27.05], [1.18, 1.63, 39.68], [-10.45, 14.67, 39.39], [-9.99, 17.26, 39.28], [-12.59, 13.6, 38.05], [-10.46, 14.67, 36.71], [-9.85, 17.33, 36.48], [0.17, 1.13, 36.3], [-11.88, 16.32, 35.01], [-9.74, 17.37, 33.72], [0.28, 1.16, 33.5], [-11.41, 14.18, 33.28], [-9.31, 15.25, 32.01], [0.33, 1.24, 30.7], [-11.36, 14.23, 30.54], [-10.79, 16.89, 30.42], [-8.68, 17.92, 29.17], [-0.71, 5.4, 39.68], [1.81, 4.3, 39.39], [2.27, 6.89, 39.28], [-0.33, 3.23, 38.05], [1.8, 4.3, 36.71], [2.41, 6.96, 36.48], [-1.72, 4.9, 36.3], [0.38, 5.95, 35.01], [-2.2, 2.27, 33.72], [-1.63, 4.92, 33.48], [0.83, 3.82, 33.29], [2.96, 4.88, 32.05], [-1.59, 4.94, 30.69], [0.92, 3.9, 30.57], [1.46, 6.52, 30.33], [-1.21, 2.84, 29.2], [-2.59, 9.17, 39.68], [-0.08, 8.07, 39.39], [-4.33, 5.95, 39.28], [-2.22, 7.0, 38.05], [-0.08, 8.07, 36.71], [-4.19, 6.02, 36.48], [-3.6, 8.67, 36.3], [-1.51, 9.72, 35.01], [-4.09, 6.07, 33.73], [-3.52, 8.74, 33.5], [-1.1, 7.56, 33.34], [-3.7, 3.89, 32.1], [-3.48, 8.78, 30.7], [-1.04, 7.59, 30.64], [-5.07, 5.53, 30.46], [-3.04, 6.6, 29.15], [-4.48, 12.95, 39.68], [-6.68, 7.13, 39.39], [-6.21, 9.72, 39.28], [-4.11, 10.77, 38.05], [-6.69, 7.13, 36.71], [-6.08, 9.79, 36.48], [-5.49, 12.44, 36.3], [-8.11, 8.78, 35.01], [-6.01, 9.85, 33.69], [-5.41, 12.5, 33.52], [-2.96, 11.37, 33.3], [-5.54, 7.72, 32.06], [-5.25, 12.5, 30.74], [-2.8, 11.39, 30.57], [-6.97, 9.31, 30.22], [-4.89, 10.35, 29.15], [-11.08, 12.0, 39.68], [-8.56, 10.9, 39.39], [-8.1, 13.49, 39.28], [-5.99, 14.54, 38.05], [-8.57, 10.9, 36.71], [-7.97, 13.56, 36.48], [-7.38, 16.21, 36.3], [-9.99, 12.55, 35.01], [-7.89, 13.6, 33.67], [-7.26, 16.24, 33.48], [-9.51, 10.43, 33.28], [-7.4, 11.48, 32.0], [-7.17, 16.29, 30.7], [-9.4, 10.43, 30.56], [-8.92, 13.1, 30.25], [-6.79, 14.1, 29.29]], "largest_force_eV_per_A": 0.077}, "run_times": ["structure search with the learned potential PET-MAD and D3 (188 atoms): 219 s on 16 vCPUs (AMD EPYC).", "r²SCAN+rVV10 potentials and edges of a bulk crystal in our DFT code (6 atoms): 5 s on 16 vCPUs (Intel Xeon).", "HSE06 band edges of a bulk crystal in our DFT code (6 atoms): 8 s on 16 vCPUs (AMD EPYC).", "r²SCAN+rVV10 relaxation of a slab in our DFT code, 5 runs (80 to 188 atoms): 97 to 1,145 s each on 16 vCPUs (AMD EPYC).", "r²SCAN+rVV10 single point of a slab in our DFT code, 2 runs (188 atoms): 292 to 313 s each on 60 vCPUs (AMD EPYC).", "r²SCAN+rVV10 single point of a slab in our DFT code, 3 runs (80 to 108 atoms): 68 to 221 s each on 16 vCPUs (AMD EPYC, Intel Xeon)."]}